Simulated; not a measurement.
{"reaction": "Ru(cymene) + HF → RuH(cymene)F", "what": "Oxidative addition in the gas: the metal inserts into the F–H bond of HF.", "abbreviations": {"cymene": "p-cymene, C10H14"}, "about": "One reaction of two uncharged molecules in the gas. The first is a precursor for atomic layer or chemical vapour deposition, a fragment of one or the product of its earlier exchanges, and the other a co-reactant, etchant, by-product or radical that it may meet. Such reactions run where doses overlap, and are only analogues of those on a surface. The reaction was listed by rule, so the same pair may react faster in another way, and its molecules may never have been made. Each is taken as a monomer, though some, such as BH3 and many of Al's, dimerise. Formulas show which atoms are joined, and no multiple bonds.", "method": {"program": "PySCF 2.15.1, in Gaussian basis sets with density fitting. Elements beyond Kr have scalar-relativistic core potentials, and lighter ones no relativity.", "search": "The learned potential OrbMol-v2 searched each molecule's shapes, conformers and spins. It sought the path from random guesses with the bonds half made, and by drawing the free molecules together, and followed each saddle down on both sides. Isomers of one complex are taken to interconvert freely.", "structures": "The lowest few forms of each molecule and the lowest path's saddles were relaxed in ωB97X-D3(BJ), in def2-TZVP with def2-SVP on C and H. So were that path's intermediates, and the reactants' complex and the deepest one where the potential binds them by over 34 kJ/mol, in one whole spin. That functional also gave the harmonic vibrations (by finite differences), the dipoles, the Mayer bond orders and the Hirshfeld charges, whose free atoms are spherical, spin-restricted Hartree–Fock ones. A structure that is marked as repeated is ωB97X-V's instead, as are its vibrations.", "energies": "Single points on those structures in def2-TZVPD, with no counterpoise correction. ωB97M-V is the main method, and each molecule has the spin that is lowest in it. Open shells are unrestricted, and so is a singlet saddle, pair's complex or molecule with a partly filled d shell, where ωB97X-D3(BJ) finds that lower. Those states were tested for stability only in that functional, from which the others start. The d⁰ molecules of Cr, Ru and Os were tested too, unless a doubt says otherwise, but are taken as open shells only where all four functionals prefer that by 8 kJ/mol or more, since exact exchange favours it. Other singlet molecules are restricted and untested. r²SCAN has no exact exchange, and usually puts barriers too low. Spin–orbit coupling is left out, but for the levels of free O, OH and halogen atoms, which are from separate first-order PBE0 runs in our DFT code.", "thermal_terms": "Ideal gases at 1 bar, of rigid rotors with unscaled harmonic vibrations, each in one conformer. The entropy of modes under about 100 cm⁻¹ is damped by Grimme's formula. All the methods share these terms.", "rates": "Transition-state theory from the free reactants over each saddle, with Eckart's tunnelling. That is in series with their meeting, as hard spheres 5 Å across, and with the products' parting, by detailed balance with such a meeting (or for a single product, with its falling apart at kT/h). They're forward rates, in the limit of high pressure, with any complex in a steady state. An error of 10 kJ/mol changes one eightfold at 300 °C. The shared entropies' error can be tenfold too, and isn't in the spread."}, "known_errors": ["Against measurements on small molecules, ωB97M-V missed three of our five marks. Its reaction enthalpies are off by 7 kJ/mol on average (8%) in 27 cases with no transition metal, which passed, and by 20 (24%) in 14 with one, which missed. Its 16 rates of abstraction are off threefold on average, which passed. Its 12 other rates are off twentyfold, and their changes between like cases by 106%, which missed. The worst are its only two of transition metals: Ti(NMe2)4 with NH3 is ten million times too slow, for no known reason, and Fe(CO)4 with H2, which changes spin, 20,000 times too fast. Its 20 activation energies are off by 7 kJ/mol (42%), which missed. In that order CCSD(T), which lacks that Ti case, is off by 6%, 16%, elevenfold, eightfold and 21%. Four more cases have no calculated rate. Nearly all the rates are of silanes and germanes, and none is of Mo, W, Ru, Rh or Ir, nor of an exchange between centres, a silylation, an addition to an oxo or a transfer of O.", "In 47 random cases with a rate, most of them small, a separate search from other random starts gave one over ten times higher in 1 (2%), by 300,000 times, and over ten times lower in 2.", "DFT refines only the potential's lowest saddle for a stage, unless that fails. "], "molecules": {"Ru(cymene)": {"repeated": "So it was repeated in ωB97X-V, which gave any structure and vibrations here. ", "spin": "triplet", "other_spins_over_it_kJ_mol": {"singlet, as one determinant that mixes spins (⟨S²⟩ is 1.01 in ωB97M-V), so the pure spin's gap can be twice this": {"ωB97M-V": 33.0, "PW6B95-D3(BJ)": 28.9, "PBE0-D3(BJ)": 31.7, "r²SCAN-D4": 36.2}}, "charges_e": ["Ru +0.19"], "dipole_D": 0.45, "symmetry_number": 1}, "HF": {"spin": "singlet", "reacting_bonds": ["F–H 0.93 Å, order 0.97"], "charges_e": ["F -0.22"], "dipole_D": 1.9, "symmetry_number": 1}, "RuH(cymene)F": {"spin": "singlet", "reacting_bonds": ["Ru–F 1.93 Å, order 0.64", "Ru–H 1.60 Å, order 0.94"], "charges_e": ["Ru +0.37"], "dipole_D": 5.84, "symmetry_number": 1}}, "the_parted_bond_in_the_product": "F–H 2.50 Å, order 0.00", "reaction_enthalpy_at_298_K_kJ_mol": {"ωB97M-V": -171.4, "PW6B95-D3(BJ)": -171.7, "PBE0-D3(BJ)": -168.7, "r²SCAN-D4": -210.1, "range": "41.4 kJ/mol, 23% of their mean size", "signs": "agree"}, "of_which_zero_point_kJ_mol": 8.6, "reaction_entropy_at_298_K_J_mol_K": -157.6, "ωB97M-V_reaction_free_energy_at_1_bar_kJ_mol": {"100 °C": -112.2, "200 °C": -95.8, "300 °C": -79.4, "400 °C": -63.0}, "paths": [{"whole_spin": "singlet", "tries": 256, "path": "The lowest found. A lower one may exist.", "stages": [{"no_saddle_in_DFT": "On the potential the free reactants can fall together into an intermediate with both the old and the new bonds with no barrier. ωB97X-D3(BJ) single points at 18 places on that approach, from +79 to +26 kJ/mol over those molecules in their lowest spins, rise by 5 kJ/mol, so there may be a barrier of up to about that, but a search from their top found no saddle of this reaction."}, {"enthalpy_over_the_free_reactants_at_298_K_kJ_mol": {"signs": "too near zero to tell"}, "of_which_zero_point_kJ_mol": 0.8, "entropy_at_298_K_J_mol_K": -149.6, "parting": ["F–H 1.02 Å, order 0.71"], "forming": ["Ru–F 2.36 Å, order 0.20", "Ru–H 1.89 Å, order 0.29"], "charge_on_the_first_reactants_atoms_e": 0.1, "structure_Å": "Ru 0.00 0.00 0.00; C 0.69 1.73 -3.58; H 0.02 1.47 -4.42; H 0.34 2.69 -3.16; H 1.70 1.90 -3.99; C 0.71 0.66 -2.53; C 0.05 -0.53 -2.63; H -0.57 -0.78 -3.50; C 0.15 -1.45 -1.49; H -0.48 -2.34 -1.49; C 1.31 -1.47 -0.62; C 1.72 -2.75 0.10; H 0.78 -3.25 0.38; C 2.53 -2.50 1.37; H 2.69 -3.44 1.91; H 3.52 -2.08 1.13; H 2.01 -1.79 2.04; C 2.48 -3.66 -0.87; H 1.87 -3.88 -1.77; H 2.73 -4.62 -0.39; H 3.41 -3.18 -1.21; C 2.00 -0.23 -0.53; H 2.84 -0.08 0.15; C 1.45 0.87 -1.28; H 1.90 1.86 -1.12; F -1.33 -1.13 1.60; H -0.33 -0.91 1.63"}]}, {"whole_spin": "triplet", "tries": 208, "path": "The lowest found. A lower one may exist.", "stages": [{"saddle_between": "the reactants' complex and the product, by descents in DFT", "imaginary_mode_cm-1": "1050i", "enthalpy_over_the_free_reactants_at_298_K_kJ_mol": {"ωB97M-V": 27.1, "PW6B95-D3(BJ)": 26.0, "PBE0-D3(BJ)": 20.8, "r²SCAN-D4": -13.6, "range": "40.7 kJ/mol, 186% of their mean size", "signs": "differ"}, "of_which_zero_point_kJ_mol": -4.2, "entropy_at_298_K_J_mol_K": -124.8, "parting": ["F–H 1.32 Å, order 0.32"], "forming": ["Ru–F 2.15 Å, order 0.39", "Ru–H 1.63 Å, order 0.60"], "charge_on_the_first_reactants_atoms_e": 0.25, "spin_on_them": 1.84, "structure_Å": "Ru 0.00 0.00 0.00; C 0.62 2.12 -2.67; H -0.39 2.04 -3.11; H 0.64 3.02 -2.03; H 1.34 2.27 -3.48; C 0.95 0.89 -1.87; C 0.43 -0.38 -2.21; H -0.30 -0.45 -3.03; C 0.76 -1.55 -1.47; H 0.31 -2.50 -1.74; C 1.68 -1.50 -0.38; C 2.07 -2.77 0.36; H 1.31 -3.53 0.10; C 2.05 -2.59 1.88; H 2.23 -3.56 2.38; H 2.84 -1.90 2.22; H 1.08 -2.19 2.22; C 3.43 -3.27 -0.14; H 3.43 -3.43 -1.23; H 3.70 -4.22 0.35; H 4.22 -2.53 0.09; C 2.20 -0.23 -0.04; H 2.89 -0.14 0.81; C 1.84 0.95 -0.76; H 2.25 1.92 -0.45; F -0.98 0.34 1.89; H 0.27 0.56 1.50"}]}], "rates": {"whole_spin": "triplet", "°C": [100, 200, 300, 400], "log10_rate_constant_cm3_per_molecule_and_s": {"ωB97M-V": [-16.5, -15.7, -15.1, -14.7], "PW6B95-D3(BJ)": [-16.3, -15.5, -15.0, -14.6], "PBE0-D3(BJ)": [-15.6, -15.0, -14.5, -14.2], "r²SCAN-D4": [-11.1, -11.4, -11.5, -11.6], "range": [5.4, 4.3, 3.6, 3.1]}, "ωB97M-V_log10_chance_per_collision": [-7.2, -6.4, -5.9, -5.5], "ωB97M-V_limited_at_300_°C_by": "a saddle", "ωB97M-V_tunnelling_factor_at_the_highest_saddle": [2.0, 1.5, 1.3, 1.2]}, "doubts": ["A single product has to lose its energy in collisions, so at a reactor's low pressure the rate can be far lower, or the product may fall apart in another way.", "Some of these results are doubtful; see the notes after them."], "notes_on_the_results": {"doubts": ["A stage of the singlet path has no saddle in DFT, and its rate takes that stage to be no bottleneck.", "The rate is the triplet path's, which the products in their lowest spins can reach only by a change of spin. That crossing wasn't calculated, and can make it far slower, unless they can first form in that spin at little cost."]}, "run_times": ["search over shapes, conformers and spins, with the learned potential OrbMol-v2, 2 runs (25 to 27 atoms): 118 to 196 s each on 16 vCPUs (AMD EPYC, Intel Xeon).", "ωB97X-D3(BJ) relaxations and vibrations, and single points in four functionals, in PySCF, 2 runs (25 to 27 atoms): 4,506 to 4,987 s each on 16 vCPUs (AMD EPYC).", "search over shapes, conformers and spins, with the learned potential OrbMol-v2 (2 atoms): 12 s on 4 vCPUs (AMD EPYC).", "ωB97X-D3(BJ) relaxations and vibrations, and single points in four functionals, in PySCF (2 atoms): 10 s on 4 vCPUs (AMD EPYC).", "search for a reaction's path, with the learned potential OrbMol-v2, 4 runs (27 atoms): 488 to 1,627 s each on 16 vCPUs (AMD EPYC, Intel Xeon).", "ωB97X-D3(BJ) single points along a path, and a saddle search from its top, in PySCF (27 atoms): 13,130 s on 8 vCPUs (Intel Xeon).", "ωB97X-D3(BJ) saddle search and vibrations, and single points in four functionals, in PySCF, 2 runs (27 atoms): 4,068 to 9,910 s each on 8 vCPUs (AMD EPYC, Intel Xeon).", "ωB97X-V relaxations and vibrations, and single points in four functionals, in PySCF (25 atoms): 3,333 s on 32 vCPUs (Intel Xeon)."]}